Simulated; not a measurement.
{"formula": "Ra2PbO4", "space_group": "I4/mmm", "property": "orbital make-up of the electronic states", "method": {"name": "r²SCAN, with Löwdin's projections of the states", "program": "our DFT code", "known_error": "In our tests on 61 crystals, our DFT code and VASP agreed within 0.05 eV on a centre and 1 point on a share nine times in ten, but another choice of orbitals often changes a share by 10 to 60% of itself, and typically moves a centre by 0.1 eV, or by 0.3 for an early metal's d and 0.7 for a metal's p."}, "notes": ["Our DFT code projects the states on free atoms' orbitals, made orthogonal by Löwdin's method, and our own script averages over energy, so counts and shares are approximate.", "A shell's centre is the mean energy of the middle 80% of its filled states, over all its element's atoms, and its marks are the means around their 10% and 90% points. Its count includes its share of the bonds, so a formally empty shell has one too.", "What a shell has below the lowest energy that is counted, as in the 2s bands of N, O and F, is left out, so its count can be short.", "Energies are from the valence-band top, and states are counted down to −12 eV, or −17 for Pb 6s. A shell may have gaps between its marks, so its centre is a mean and needn't be a level. Weight in a distant band can pull a mark far out, and the centre too.", "The shares of the highest filled and the lowest empty state are means over any states that are degenerate with them. Those within 0.3 eV can differ, since a flatter band nearby can outweigh that state.", "The rest of the states lies in shells that aren't named, such as most elements' outer s, or in no orbital, as between the atoms. Most metals' empty p shells aren't projected on, so their neighbours' counts and shares take in part of that weight.", "The empty d shell of Ra is projected on for the shares, and not for the counts.", "The d shell of Ra is wide enough to take in part of the neighbours' states, so its weight in the filled states can be too high.", "These states are calculated without spin–orbit coupling, which would split Pb 6p.", "The remaining notes are on the crystal's structure and ground state.", "Rough estimates, from structures that learned potentials relaxed, put some other structures of this formula higher, and DFT didn't calculate them.", "Nearly all the compounds of Ra from which the hull is built are copies of like elements' compounds, so a missing competing phase is likelier than usual.", "The gap in r²SCAN is typically 20 to 30% too narrow, by our tests."], "values": {"filled_shells": {"Pb 6s": {"electrons_per_atom": 0.9, "centre_eV": -6.61, "lower_mark_eV": -8.6, "upper_mark_eV": -4.2}, "Pb 6p": {"electrons_per_atom": 0.9, "centre_eV": -2.99, "lower_mark_eV": -6.8, "upper_mark_eV": -1.5}, "O 2p": {"electrons_per_atom": 5.2, "centre_eV": -1.22, "lower_mark_eV": -3.8, "upper_mark_eV": -0.3}}, "shares_within_0.3_eV_of_the_valence_band_top_percent": {"O 2p": 92, "Ra 6d": 2, "the rest": 6}, "shares_within_0.3_eV_of_the_conduction_band_bottom_percent": {"O 2p": 48, "Pb 6s": 21, "Ra 6d": 4, "the rest": 26}, "shares_of_the_highest_filled_state_percent": {"O 2p": 91, "Ra 6d": 1, "the rest": 8}, "shares_of_the_lowest_empty_state_percent": {"O 2p": 45, "Pb 6s": 19, "Ra 6d": 5, "the rest": 32}}, "structure": {"cell": {"a": 4.38, "c": 13.673}, "sites": [["Ra", "4e", 0, 0, 0.3558], ["Pb", "2a", 0, 0, 0], ["O", "4c", 0, 0.5, 0], ["O", "4e", 0, 0, 0.1579]], "relaxed_in": "r²SCAN", "starting_structure": "a guess, made by putting other elements into another crystal's structure, with its cell estimated from like compounds, by learned potentials and a fit to DFT's volumes"}, "ground_state": {"method": "r²SCAN", "program": "our DFT code", "energy_above_hull_meV_per_atom": 0, "magnetic_order": "none"}, "run_times": {"this_property": ["Our DFT code, r²SCAN single point with density of states, 2 runs (7 atoms, 6×6×6 k-mesh, 13×13×13 k-mesh for the density of states): 12 to 16 s each on 16 vCPUs (Intel Xeon).", "Of these, the runs added for the analysis of the shells (methods run: r²SCAN) used 3.2 vCPU-minutes.", "Of these, the runs added for the analysis of the band edges (methods run: r²SCAN) used 4.3 vCPU-minutes.", "A calculation may also rest on runs that weren't added for it."]}}